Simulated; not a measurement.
{"series": "Thermal ALD from Rh(cod)Cp and NH3", "what_changes": "the film or its face", "about": "These values are gathered from the members' own records, and the series may have further members that aren't given here. A pair of members is compared in the methods that have both. The methods disagree on it if two put it in opposite orders, each by more than any stated margin, and it's otherwise too close to tell if one is within that margin. Signs are counted likewise. A percentage is null where the mean size is within the margin. Agreement between methods doesn't show that they're right.", "quantities": [{"quantity": "the lowest temperature at which the film grows, limited or not, in K", "methods_and_checks": ["Our own mean-field simulations of thermal ALD on one face of the film, every 25 °C from 50 to 650 °C, with rate constants from plane-wave DFT: rev-vdW-DF2's structures and vibrations, and each functional's single points. Doses are 10 Pa of the precursor for 2 s and 100 Pa of each co-reactant for 10 s. optB88-vdW is close kin to rev-vdW-DF2, and RPBE has no dispersion, which can give a molecule a false barrier to landing. The model has only the film's own surface and buries free carbon only where a quantity says so, so it can miss the decomposition that ends a real window. It assumes that by-products never return, so that an uphill cycle can run, that a dose of Si or B limits itself, and that just one layer of a compound film can react in a cycle, and mixes freely. It also assumes that H and a co-reactant's own species don't crowd the precursor's, though in DFT's layers they do. Many windows rest on that, so a note gives rev-vdW-DF2's value with shared crowding where it differs. Each cycle has its own list of steps, whose choice can change a carbon-bearing precursor's growth hundreds of times, and decide whether there is any. A full layer can jam, since a step's products need their whole size in it, which can give a false lack of growth. Growth can be very sensitive to those sizes: making one residue 7% smaller cut one cycle's a hundredfold, and giving fragments that differ only in H their own sizes, in place of one, moved some onsets by over 200 K, in several functionals alike. Growth counts as the film's where it's near its composition, the precursor doesn't go on depositing with its residues, and no one foreign solid stays favoured, with over one atom a nm² of its foreign elements on the face, through all the doses (in unlimited growth, the precursor's) of the last cycle, or of most of the last ones where they swing. One usually is after some dose, so a real film may be impure. Growth doesn't count as self-limited where a longer dose of the precursor, or of a co-reactant with Al or Zn, was found to raise the deposit steeply, to several layers. All four functionals put every checked deposition from a halide, a carbonyl or RuO4 too far uphill, by about half of its enthalpy's mean size, so a lack of growth, or etching, may be false even where they agree. This model missed our pass mark against published processes (70% of each outcome right, and temperatures within 50 K, better than guessing their median and 75% in order). So did an earlier version, whose cases guided its changes. It ran at its own doses, on flat faces, and is fitted to no case, but wasn't built blind to any. Growth counted, self-limited or not, at any temperature that the paper tried, unless one foreign solid stayed favoured. The figures are rev-vdW-DF2's. Its new cases are too few for a pass. Of 6 processes that grew the metal, it grew it in 3, but all of those are just old cases with one more dose. In 6 that grew an oxide or a nitride, it grew no metal, but nothing else either. For 7 precursors, its temperatures of decomposition were a mean 219 K from the published ones (42% of the absolute temperature; +162 K with its sign), or 120 K (23%; +40 K) if their carbon can become graphite, against 85 K for guessing their median. Many of the published ones are only upper bounds, and one is disputed. On the old cases, which are no test of the changes, it grew the metal in 19 of the 24 that did (RPBE in 4, and rev-vdW-DF2 in 2 if every adsorbate crowds every other), and wrongly in 3 of the 11 that didn't. It was off by 78 K (16%; +58 K) in 18 lowest reported temperatures of growth, against 47 K for guessing, and by 267 K (50%; +255 K) in 8 of decomposition, or 126 K (24%; +37 K) with graphite, against 86 K. Temperatures outside 50 to 650 °C count as those ends, and without graphite 9 of the 15 precursors didn't decompose below 650 °C. Most of the processes that grew the metal burn the ligands of Ru, Rh or Ir, and none confirms the model's growth from a chloride, or of a silicide or an aluminide. The model also missed our pass mark on published processes for Co, Cu, Ni, Pt, W and four nitrides, with no silicide or aluminide among them. They were listed beforehand, but the model was then changed after runs on closely related cycles, and a few weren't calculated. In rev-vdW-DF2 it grew the metal in 13 of 15 that did (7 if every adsorbate crowds every other, and 4 in RPBE), though two of those were only a Cu precursor's own decomposition. The count stayed at 13 until more of nitrogen's steps were added, which made it 14, but that came after these results had been seen, so the gain is no test. It grew the metal in just 2 of 12 more that had been set aside as poorer tests. It grew a conducting nitride in 2 of 10 that did, and only from 450 °C. Of 28 that gave an oxide, another nitride or nothing, it wrongly grew the conductor in 11 (4 with that crowding), and nothing in 14. With O₂ or O₃ as the only co-reactant, all 12 processes of Co, Cu, Ni and W really gave oxides, but it gave the metal in 7. It was off by a mean 122 K (23% of the absolute temperature; +89 K with its sign) in 11 lowest reported temperatures of growth, most of all on the nitrides, against 79 K for guessing their median. In 11 temperatures of decomposition, many only bounds and none on Cu or Ni, it was off by 264 K (51%; +264 K), or 135 K (26%; +84 K) with graphite, against 66 K. Those figures count as 650 °C the 2 that didn't grow below that, and the 7 that didn't decompose (1 with graphite)."], "members": [{"member": "Rh(100)", "note": "None up to 923 K in RPBE. With shared crowding, 898 K. The cycles already deposit from 748 K in optB88-vdW (solid C), and only the favouring of that solid keeps this from counting. How much of it would form wasn't calculated. At 475 °C rev-vdW-DF2 favours solid C after Rh(cod)Cp, by 0.66 eV an atom. The model keeps such atoms on top, for another dose to remove, so a real film may be less pure, or that solid. The precursor's carbon has no sink in the model's main runs, so any that stays shuts the face, and limits the growth by assumption. A lack of deposition by the precursor alone, or a window's upper end, is therefore no sign that it's stable. In the other limit, if its carbon can also become graphite with no barrier, which may be too easy, the precursor alone first goes on depositing at 275 °C in rev-vdW-DF2. Only bare C atoms and chains become graphite, so any other fragments can jam the face, and delay that by over 100 K. Near or below the simulated amounts of N*, DFT's layers rebuild the face or react, so their saturation is unsure, and a real face may go on reacting.", "rev-vdW-DF2": 748.0, "r²SCAN+rVV10": 773.0, "optB88-vdW": 798.0}, {"member": "Rh(111)", "note": "None up to 923 K in RPBE. With shared crowding, none. The cycles already deposit from 598 K in rev-vdW-DF2 (solid C), 648 K in r²SCAN+rVV10 (solid C) and 623 K in optB88-vdW (solid C), and only the favouring of that solid keeps this from counting. How much of it would form wasn't calculated. At 400 °C rev-vdW-DF2 favours solid C after Rh(cod)Cp, by 0.82 eV an atom. The model keeps such atoms on top, for another dose to remove, so a real film may be less pure, or that solid. The precursor's carbon has no sink in the model's main runs, so any that stays shuts the face, and limits the growth by assumption. A lack of deposition by the precursor alone, or a window's upper end, is therefore no sign that it's stable. In the other limit, if its carbon can also become graphite with no barrier, which may be too easy, the precursor alone first goes on depositing at 375 °C in rev-vdW-DF2. Only bare C atoms and chains become graphite, so any other fragments can jam the face, and delay that by over 100 K. At 325 °C in rev-vdW-DF2; 375 °C in r²SCAN+rVV10; 350 to 375 °C in optB88-vdW the cycles don't settle, but swing, and their mean is given. Such swings need the model's uniform layer, and may not be real.", "rev-vdW-DF2": 648.0, "r²SCAN+rVV10": 673.0, "optB88-vdW": 673.0}, {"member": "Rh(211)", "note": "None up to 923 K in RPBE. With shared crowding, 923 K. The cycles already deposit from 623 K in rev-vdW-DF2 (solid C) and 623 K in optB88-vdW (solid C), and only the favouring of that solid keeps this from counting. How much of it would form wasn't calculated. At 400 °C rev-vdW-DF2 favours solid C after Rh(cod)Cp, by 1.06 eV an atom. The model keeps such atoms on top, for another dose to remove, so a real film may be less pure, or that solid. In the model all sites are alike, and each fragment and top has the best place that was found, so on this face every site can act as the step's edge, and the terraces have no paths of their own. As the precursor lands, a ligand already lets go of much of its hold on the metal, so its binding includes that, and its first barriers aren't those of the whole molecule. Whether a search finds such a form is partly chance, and can make similar precursors' binding differ by over 2 eV. The precursor's carbon has no sink in the model's main runs, so any that stays shuts the face, and limits the growth by assumption. A lack of deposition by the precursor alone, or a window's upper end, is therefore no sign that it's stable. In the other limit, if its carbon can also become graphite with no barrier, which may be too easy, the precursor alone first goes on depositing at 300 °C in rev-vdW-DF2. Only bare C atoms and chains become graphite, so any other fragments can jam the face, and delay that by over 100 K. At 325 to 350 °C in rev-vdW-DF2; 350 to 400 °C in r²SCAN+rVV10; 325 to 375 °C in optB88-vdW the cycles don't settle, but swing, and their mean is given. Such swings need the model's uniform layer, and may not be real.", "rev-vdW-DF2": 648.0, "r²SCAN+rVV10": 673.0, "optB88-vdW": 648.0}], "agreement": {"margin": 25.0, "all methods": {"on_each_member's_sign": {"agree": 3, "disagree": 0}, "on_each_pair's_order": {"agree": 2, "disagree": 0, "too_close_to_tell": 1}}, "r²SCAN+rVV10 against rev-vdW-DF2": {"on_each_member's_sign": {"agree": 3, "disagree": 0}, "on_each_pair's_order": {"agree": 2, "disagree": 0, "too_close_to_tell": 1}, "mean_difference": 25.0, "mean_absolute_difference_as_percent_of_the_mean_size": 3.7, "mean_absolute_difference_in_changes_between_members_as_percent_of_their_mean_size": 0.0}, "optB88-vdW against rev-vdW-DF2": {"on_each_member's_sign": {"agree": 3, "disagree": 0}, "on_each_pair's_order": {"agree": 2, "disagree": 0, "too_close_to_tell": 1}, "mean_difference": 25.0, "mean_absolute_difference_as_percent_of_the_mean_size": 3.7, "mean_absolute_difference_in_changes_between_members_as_percent_of_their_mean_size": 50.0}}}, {"quantity": "the lowest temperature at which one dose of the precursor by itself leaves a C atom a nm² in broken ligands, in K", "methods_and_checks": ["Our own mean-field simulations of thermal ALD on one face of the film, every 25 °C from 50 to 650 °C, with rate constants from plane-wave DFT: rev-vdW-DF2's structures and vibrations, and each functional's single points. Doses are 10 Pa of the precursor for 2 s and 100 Pa of each co-reactant for 10 s. optB88-vdW is close kin to rev-vdW-DF2, and RPBE has no dispersion, which can give a molecule a false barrier to landing. The model has only the film's own surface and buries free carbon only where a quantity says so, so it can miss the decomposition that ends a real window. It assumes that by-products never return, so that an uphill cycle can run, that a dose of Si or B limits itself, and that just one layer of a compound film can react in a cycle, and mixes freely. It also assumes that H and a co-reactant's own species don't crowd the precursor's, though in DFT's layers they do. Many windows rest on that, so a note gives rev-vdW-DF2's value with shared crowding where it differs. Each cycle has its own list of steps, whose choice can change a carbon-bearing precursor's growth hundreds of times, and decide whether there is any. A full layer can jam, since a step's products need their whole size in it, which can give a false lack of growth. Growth can be very sensitive to those sizes: making one residue 7% smaller cut one cycle's a hundredfold, and giving fragments that differ only in H their own sizes, in place of one, moved some onsets by over 200 K, in several functionals alike. Growth counts as the film's where it's near its composition, the precursor doesn't go on depositing with its residues, and no one foreign solid stays favoured, with over one atom a nm² of its foreign elements on the face, through all the doses (in unlimited growth, the precursor's) of the last cycle, or of most of the last ones where they swing. One usually is after some dose, so a real film may be impure. Growth doesn't count as self-limited where a longer dose of the precursor, or of a co-reactant with Al or Zn, was found to raise the deposit steeply, to several layers. All four functionals put every checked deposition from a halide, a carbonyl or RuO4 too far uphill, by about half of its enthalpy's mean size, so a lack of growth, or etching, may be false even where they agree. This model missed our pass mark against published processes (70% of each outcome right, and temperatures within 50 K, better than guessing their median and 75% in order). So did an earlier version, whose cases guided its changes. It ran at its own doses, on flat faces, and is fitted to no case, but wasn't built blind to any. Growth counted, self-limited or not, at any temperature that the paper tried, unless one foreign solid stayed favoured. The figures are rev-vdW-DF2's. Its new cases are too few for a pass. Of 6 processes that grew the metal, it grew it in 3, but all of those are just old cases with one more dose. In 6 that grew an oxide or a nitride, it grew no metal, but nothing else either. For 7 precursors, its temperatures of decomposition were a mean 219 K from the published ones (42% of the absolute temperature; +162 K with its sign), or 120 K (23%; +40 K) if their carbon can become graphite, against 85 K for guessing their median. Many of the published ones are only upper bounds, and one is disputed. On the old cases, which are no test of the changes, it grew the metal in 19 of the 24 that did (RPBE in 4, and rev-vdW-DF2 in 2 if every adsorbate crowds every other), and wrongly in 3 of the 11 that didn't. It was off by 78 K (16%; +58 K) in 18 lowest reported temperatures of growth, against 47 K for guessing, and by 267 K (50%; +255 K) in 8 of decomposition, or 126 K (24%; +37 K) with graphite, against 86 K. Temperatures outside 50 to 650 °C count as those ends, and without graphite 9 of the 15 precursors didn't decompose below 650 °C. Most of the processes that grew the metal burn the ligands of Ru, Rh or Ir, and none confirms the model's growth from a chloride, or of a silicide or an aluminide. The model also missed our pass mark on published processes for Co, Cu, Ni, Pt, W and four nitrides, with no silicide or aluminide among them. They were listed beforehand, but the model was then changed after runs on closely related cycles, and a few weren't calculated. In rev-vdW-DF2 it grew the metal in 13 of 15 that did (7 if every adsorbate crowds every other, and 4 in RPBE), though two of those were only a Cu precursor's own decomposition. The count stayed at 13 until more of nitrogen's steps were added, which made it 14, but that came after these results had been seen, so the gain is no test. It grew the metal in just 2 of 12 more that had been set aside as poorer tests. It grew a conducting nitride in 2 of 10 that did, and only from 450 °C. Of 28 that gave an oxide, another nitride or nothing, it wrongly grew the conductor in 11 (4 with that crowding), and nothing in 14. With O₂ or O₃ as the only co-reactant, all 12 processes of Co, Cu, Ni and W really gave oxides, but it gave the metal in 7. It was off by a mean 122 K (23% of the absolute temperature; +89 K with its sign) in 11 lowest reported temperatures of growth, most of all on the nitrides, against 79 K for guessing their median. In 11 temperatures of decomposition, many only bounds and none on Cu or Ni, it was off by 264 K (51%; +264 K), or 135 K (26%; +84 K) with graphite, against 66 K. Those figures count as 650 °C the 2 that didn't grow below that, and the 7 that didn't decompose (1 with graphite)."], "members": [{"member": "Rh(100)", "note": "None up to 923 K in RPBE. Perhaps lower in rev-vdW-DF2, r²SCAN+rVV10 and optB88-vdW. The precursor's carbon has no sink in the model's main runs, so any that stays shuts the face, and limits the growth by assumption. A lack of deposition by the precursor alone, or a window's upper end, is therefore no sign that it's stable. In the other limit, if its carbon can also become graphite with no barrier, which may be too easy, the precursor alone first goes on depositing at 275 °C in rev-vdW-DF2. Only bare C atoms and chains become graphite, so any other fragments can jam the face, and delay that by over 100 K.", "rev-vdW-DF2": 323.0, "r²SCAN+rVV10": 323.0, "optB88-vdW": 323.0}, {"member": "Rh(111)", "note": "None up to 923 K in RPBE. Perhaps lower in rev-vdW-DF2, r²SCAN+rVV10 and optB88-vdW. The precursor's carbon has no sink in the model's main runs, so any that stays shuts the face, and limits the growth by assumption. A lack of deposition by the precursor alone, or a window's upper end, is therefore no sign that it's stable. In the other limit, if its carbon can also become graphite with no barrier, which may be too easy, the precursor alone first goes on depositing at 375 °C in rev-vdW-DF2. Only bare C atoms and chains become graphite, so any other fragments can jam the face, and delay that by over 100 K.", "rev-vdW-DF2": 323.0, "r²SCAN+rVV10": 323.0, "optB88-vdW": 323.0}, {"member": "Rh(211)", "note": "None up to 923 K in RPBE. Perhaps lower in rev-vdW-DF2, r²SCAN+rVV10 and optB88-vdW. In the model all sites are alike, and each fragment and top has the best place that was found, so on this face every site can act as the step's edge, and the terraces have no paths of their own. As the precursor lands, a ligand already lets go of much of its hold on the metal, so its binding includes that, and its first barriers aren't those of the whole molecule. Whether a search finds such a form is partly chance, and can make similar precursors' binding differ by over 2 eV. The precursor's carbon has no sink in the model's main runs, so any that stays shuts the face, and limits the growth by assumption. A lack of deposition by the precursor alone, or a window's upper end, is therefore no sign that it's stable. In the other limit, if its carbon can also become graphite with no barrier, which may be too easy, the precursor alone first goes on depositing at 300 °C in rev-vdW-DF2. Only bare C atoms and chains become graphite, so any other fragments can jam the face, and delay that by over 100 K.", "rev-vdW-DF2": 323.0, "r²SCAN+rVV10": 323.0, "optB88-vdW": 323.0}], "agreement": {"margin": 25.0, "all methods": {"on_each_member's_sign": {"agree": 3, "disagree": 0}, "on_each_pair's_order": {"agree": 0, "disagree": 0, "too_close_to_tell": 3}}, "r²SCAN+rVV10 against rev-vdW-DF2": {"on_each_member's_sign": {"agree": 3, "disagree": 0}, "on_each_pair's_order": {"agree": 0, "disagree": 0, "too_close_to_tell": 3}, "mean_difference": 0.0, "mean_absolute_difference_as_percent_of_the_mean_size": 0.0, "mean_absolute_difference_in_changes_between_members_as_percent_of_their_mean_size": null}, "optB88-vdW against rev-vdW-DF2": {"on_each_member's_sign": {"agree": 3, "disagree": 0}, "on_each_pair's_order": {"agree": 0, "disagree": 0, "too_close_to_tell": 3}, "mean_difference": 0.0, "mean_absolute_difference_as_percent_of_the_mean_size": 0.0, "mean_absolute_difference_in_changes_between_members_as_percent_of_their_mean_size": null}}}, {"quantity": "the lowest temperature at which the precursor by itself goes on depositing if its carbon can also become graphite with no barrier, in K", "methods_and_checks": ["Our own mean-field simulations of thermal ALD on one face of the film, every 25 °C from 50 to 650 °C, with rate constants from plane-wave DFT: rev-vdW-DF2's structures and vibrations, and each functional's single points. Doses are 10 Pa of the precursor for 2 s and 100 Pa of each co-reactant for 10 s. optB88-vdW is close kin to rev-vdW-DF2, and RPBE has no dispersion, which can give a molecule a false barrier to landing. The model has only the film's own surface and buries free carbon only where a quantity says so, so it can miss the decomposition that ends a real window. It assumes that by-products never return, so that an uphill cycle can run, that a dose of Si or B limits itself, and that just one layer of a compound film can react in a cycle, and mixes freely. It also assumes that H and a co-reactant's own species don't crowd the precursor's, though in DFT's layers they do. Many windows rest on that, so a note gives rev-vdW-DF2's value with shared crowding where it differs. Each cycle has its own list of steps, whose choice can change a carbon-bearing precursor's growth hundreds of times, and decide whether there is any. A full layer can jam, since a step's products need their whole size in it, which can give a false lack of growth. Growth can be very sensitive to those sizes: making one residue 7% smaller cut one cycle's a hundredfold, and giving fragments that differ only in H their own sizes, in place of one, moved some onsets by over 200 K, in several functionals alike. Growth counts as the film's where it's near its composition, the precursor doesn't go on depositing with its residues, and no one foreign solid stays favoured, with over one atom a nm² of its foreign elements on the face, through all the doses (in unlimited growth, the precursor's) of the last cycle, or of most of the last ones where they swing. One usually is after some dose, so a real film may be impure. Growth doesn't count as self-limited where a longer dose of the precursor, or of a co-reactant with Al or Zn, was found to raise the deposit steeply, to several layers. All four functionals put every checked deposition from a halide, a carbonyl or RuO4 too far uphill, by about half of its enthalpy's mean size, so a lack of growth, or etching, may be false even where they agree. This model missed our pass mark against published processes (70% of each outcome right, and temperatures within 50 K, better than guessing their median and 75% in order). So did an earlier version, whose cases guided its changes. It ran at its own doses, on flat faces, and is fitted to no case, but wasn't built blind to any. Growth counted, self-limited or not, at any temperature that the paper tried, unless one foreign solid stayed favoured. The figures are rev-vdW-DF2's. Its new cases are too few for a pass. Of 6 processes that grew the metal, it grew it in 3, but all of those are just old cases with one more dose. In 6 that grew an oxide or a nitride, it grew no metal, but nothing else either. For 7 precursors, its temperatures of decomposition were a mean 219 K from the published ones (42% of the absolute temperature; +162 K with its sign), or 120 K (23%; +40 K) if their carbon can become graphite, against 85 K for guessing their median. Many of the published ones are only upper bounds, and one is disputed. On the old cases, which are no test of the changes, it grew the metal in 19 of the 24 that did (RPBE in 4, and rev-vdW-DF2 in 2 if every adsorbate crowds every other), and wrongly in 3 of the 11 that didn't. It was off by 78 K (16%; +58 K) in 18 lowest reported temperatures of growth, against 47 K for guessing, and by 267 K (50%; +255 K) in 8 of decomposition, or 126 K (24%; +37 K) with graphite, against 86 K. Temperatures outside 50 to 650 °C count as those ends, and without graphite 9 of the 15 precursors didn't decompose below 650 °C. Most of the processes that grew the metal burn the ligands of Ru, Rh or Ir, and none confirms the model's growth from a chloride, or of a silicide or an aluminide. The model also missed our pass mark on published processes for Co, Cu, Ni, Pt, W and four nitrides, with no silicide or aluminide among them. They were listed beforehand, but the model was then changed after runs on closely related cycles, and a few weren't calculated. In rev-vdW-DF2 it grew the metal in 13 of 15 that did (7 if every adsorbate crowds every other, and 4 in RPBE), though two of those were only a Cu precursor's own decomposition. The count stayed at 13 until more of nitrogen's steps were added, which made it 14, but that came after these results had been seen, so the gain is no test. It grew the metal in just 2 of 12 more that had been set aside as poorer tests. It grew a conducting nitride in 2 of 10 that did, and only from 450 °C. Of 28 that gave an oxide, another nitride or nothing, it wrongly grew the conductor in 11 (4 with that crowding), and nothing in 14. With O₂ or O₃ as the only co-reactant, all 12 processes of Co, Cu, Ni and W really gave oxides, but it gave the metal in 7. It was off by a mean 122 K (23% of the absolute temperature; +89 K with its sign) in 11 lowest reported temperatures of growth, most of all on the nitrides, against 79 K for guessing their median. In 11 temperatures of decomposition, many only bounds and none on Cu or Ni, it was off by 264 K (51%; +264 K), or 135 K (26%; +84 K) with graphite, against 66 K. Those figures count as 650 °C the 2 that didn't grow below that, and the 7 that didn't decompose (1 with graphite)."], "members": [{"member": "Rh(100)", "note": "No temperature can be given in RPBE. The precursor's carbon has no sink in the model's main runs, so any that stays shuts the face, and limits the growth by assumption. A lack of deposition by the precursor alone, or a window's upper end, is therefore no sign that it's stable. In the other limit, if its carbon can also become graphite with no barrier, which may be too easy, the precursor alone first goes on depositing at 275 °C in rev-vdW-DF2. Only bare C atoms and chains become graphite, so any other fragments can jam the face, and delay that by over 100 K.", "rev-vdW-DF2": 548.0, "r²SCAN+rVV10": 598.0, "optB88-vdW": 573.0}, {"member": "Rh(111)", "note": "No temperature can be given in RPBE. The precursor's carbon has no sink in the model's main runs, so any that stays shuts the face, and limits the growth by assumption. A lack of deposition by the precursor alone, or a window's upper end, is therefore no sign that it's stable. In the other limit, if its carbon can also become graphite with no barrier, which may be too easy, the precursor alone first goes on depositing at 375 °C in rev-vdW-DF2. Only bare C atoms and chains become graphite, so any other fragments can jam the face, and delay that by over 100 K.", "rev-vdW-DF2": 648.0, "r²SCAN+rVV10": 673.0, "optB88-vdW": 673.0}, {"member": "Rh(211)", "note": "No temperature can be given in RPBE. With shared crowding, 598 K. In the model all sites are alike, and each fragment and top has the best place that was found, so on this face every site can act as the step's edge, and the terraces have no paths of their own. As the precursor lands, a ligand already lets go of much of its hold on the metal, so its binding includes that, and its first barriers aren't those of the whole molecule. Whether a search finds such a form is partly chance, and can make similar precursors' binding differ by over 2 eV. The precursor's carbon has no sink in the model's main runs, so any that stays shuts the face, and limits the growth by assumption. A lack of deposition by the precursor alone, or a window's upper end, is therefore no sign that it's stable. In the other limit, if its carbon can also become graphite with no barrier, which may be too easy, the precursor alone first goes on depositing at 300 °C in rev-vdW-DF2. Only bare C atoms and chains become graphite, so any other fragments can jam the face, and delay that by over 100 K.", "rev-vdW-DF2": 573.0, "r²SCAN+rVV10": 623.0, "optB88-vdW": 598.0}], "agreement": {"margin": 25.0, "all methods": {"on_each_member's_sign": {"agree": 3, "disagree": 0}, "on_each_pair's_order": {"agree": 2, "disagree": 0, "too_close_to_tell": 1}}, "r²SCAN+rVV10 against rev-vdW-DF2": {"on_each_member's_sign": {"agree": 3, "disagree": 0}, "on_each_pair's_order": {"agree": 2, "disagree": 0, "too_close_to_tell": 1}, "mean_difference": 41.7, "mean_absolute_difference_as_percent_of_the_mean_size": 7.1, "mean_absolute_difference_in_changes_between_members_as_percent_of_their_mean_size": 25.0}, "optB88-vdW against rev-vdW-DF2": {"on_each_member's_sign": {"agree": 3, "disagree": 0}, "on_each_pair's_order": {"agree": 2, "disagree": 0, "too_close_to_tell": 1}, "mean_difference": 25.0, "mean_absolute_difference_as_percent_of_the_mean_size": 4.2, "mean_absolute_difference_in_changes_between_members_as_percent_of_their_mean_size": 0.0}}}, {"quantity": "the width of the film's window of self-limited growth up to 400 °C, in K (25 for each temperature in it)", "methods_and_checks": ["Our own mean-field simulations of thermal ALD on one face of the film, every 25 °C from 50 to 650 °C, with rate constants from plane-wave DFT: rev-vdW-DF2's structures and vibrations, and each functional's single points. Doses are 10 Pa of the precursor for 2 s and 100 Pa of each co-reactant for 10 s. optB88-vdW is close kin to rev-vdW-DF2, and RPBE has no dispersion, which can give a molecule a false barrier to landing. The model has only the film's own surface and buries free carbon only where a quantity says so, so it can miss the decomposition that ends a real window. It assumes that by-products never return, so that an uphill cycle can run, that a dose of Si or B limits itself, and that just one layer of a compound film can react in a cycle, and mixes freely. It also assumes that H and a co-reactant's own species don't crowd the precursor's, though in DFT's layers they do. Many windows rest on that, so a note gives rev-vdW-DF2's value with shared crowding where it differs. Each cycle has its own list of steps, whose choice can change a carbon-bearing precursor's growth hundreds of times, and decide whether there is any. A full layer can jam, since a step's products need their whole size in it, which can give a false lack of growth. Growth can be very sensitive to those sizes: making one residue 7% smaller cut one cycle's a hundredfold, and giving fragments that differ only in H their own sizes, in place of one, moved some onsets by over 200 K, in several functionals alike. Growth counts as the film's where it's near its composition, the precursor doesn't go on depositing with its residues, and no one foreign solid stays favoured, with over one atom a nm² of its foreign elements on the face, through all the doses (in unlimited growth, the precursor's) of the last cycle, or of most of the last ones where they swing. One usually is after some dose, so a real film may be impure. Growth doesn't count as self-limited where a longer dose of the precursor, or of a co-reactant with Al or Zn, was found to raise the deposit steeply, to several layers. All four functionals put every checked deposition from a halide, a carbonyl or RuO4 too far uphill, by about half of its enthalpy's mean size, so a lack of growth, or etching, may be false even where they agree. This model missed our pass mark against published processes (70% of each outcome right, and temperatures within 50 K, better than guessing their median and 75% in order). So did an earlier version, whose cases guided its changes. It ran at its own doses, on flat faces, and is fitted to no case, but wasn't built blind to any. Growth counted, self-limited or not, at any temperature that the paper tried, unless one foreign solid stayed favoured. The figures are rev-vdW-DF2's. Its new cases are too few for a pass. Of 6 processes that grew the metal, it grew it in 3, but all of those are just old cases with one more dose. In 6 that grew an oxide or a nitride, it grew no metal, but nothing else either. For 7 precursors, its temperatures of decomposition were a mean 219 K from the published ones (42% of the absolute temperature; +162 K with its sign), or 120 K (23%; +40 K) if their carbon can become graphite, against 85 K for guessing their median. Many of the published ones are only upper bounds, and one is disputed. On the old cases, which are no test of the changes, it grew the metal in 19 of the 24 that did (RPBE in 4, and rev-vdW-DF2 in 2 if every adsorbate crowds every other), and wrongly in 3 of the 11 that didn't. It was off by 78 K (16%; +58 K) in 18 lowest reported temperatures of growth, against 47 K for guessing, and by 267 K (50%; +255 K) in 8 of decomposition, or 126 K (24%; +37 K) with graphite, against 86 K. Temperatures outside 50 to 650 °C count as those ends, and without graphite 9 of the 15 precursors didn't decompose below 650 °C. Most of the processes that grew the metal burn the ligands of Ru, Rh or Ir, and none confirms the model's growth from a chloride, or of a silicide or an aluminide. The model also missed our pass mark on published processes for Co, Cu, Ni, Pt, W and four nitrides, with no silicide or aluminide among them. They were listed beforehand, but the model was then changed after runs on closely related cycles, and a few weren't calculated. In rev-vdW-DF2 it grew the metal in 13 of 15 that did (7 if every adsorbate crowds every other, and 4 in RPBE), though two of those were only a Cu precursor's own decomposition. The count stayed at 13 until more of nitrogen's steps were added, which made it 14, but that came after these results had been seen, so the gain is no test. It grew the metal in just 2 of 12 more that had been set aside as poorer tests. It grew a conducting nitride in 2 of 10 that did, and only from 450 °C. Of 28 that gave an oxide, another nitride or nothing, it wrongly grew the conductor in 11 (4 with that crowding), and nothing in 14. With O₂ or O₃ as the only co-reactant, all 12 processes of Co, Cu, Ni and W really gave oxides, but it gave the metal in 7. It was off by a mean 122 K (23% of the absolute temperature; +89 K with its sign) in 11 lowest reported temperatures of growth, most of all on the nitrides, against 79 K for guessing their median. In 11 temperatures of decomposition, many only bounds and none on Cu or Ni, it was off by 264 K (51%; +264 K), or 135 K (26%; +84 K) with graphite, against 66 K. Those figures count as 650 °C the 2 that didn't grow below that, and the 7 that didn't decompose (1 with graphite)."], "members": [{"member": "Rh(100)", "note": "The precursor's carbon has no sink in the model's main runs, so any that stays shuts the face, and limits the growth by assumption. A lack of deposition by the precursor alone, or a window's upper end, is therefore no sign that it's stable. In the other limit, if its carbon can also become graphite with no barrier, which may be too easy, the precursor alone first goes on depositing at 275 °C in rev-vdW-DF2. Only bare C atoms and chains become graphite, so any other fragments can jam the face, and delay that by over 100 K. Near or below the simulated amounts of N*, DFT's layers rebuild the face or react, so their saturation is unsure, and a real face may go on reacting.", "rev-vdW-DF2": 0.0, "r²SCAN+rVV10": 0.0, "optB88-vdW": 0.0, "RPBE": 0.0}, {"member": "Rh(111)", "note": "With shared crowding, 0 K. The precursor's own deposition leaves 0 K of rev-vdW-DF2's window if its carbon can also become graphite with no barrier. At 400 °C rev-vdW-DF2 favours solid C after Rh(cod)Cp, by 0.82 eV an atom. The model keeps such atoms on top, for another dose to remove, so a real film may be less pure, or that solid. The precursor's carbon has no sink in the model's main runs, so any that stays shuts the face, and limits the growth by assumption. A lack of deposition by the precursor alone, or a window's upper end, is therefore no sign that it's stable. In the other limit, if its carbon can also become graphite with no barrier, which may be too easy, the precursor alone first goes on depositing at 375 °C in rev-vdW-DF2. Only bare C atoms and chains become graphite, so any other fragments can jam the face, and delay that by over 100 K. At 325 °C in rev-vdW-DF2; 375 °C in r²SCAN+rVV10; 350 to 375 °C in optB88-vdW the cycles don't settle, but swing, and their mean is given. Such swings need the model's uniform layer, and may not be real.", "rev-vdW-DF2": 50.0, "r²SCAN+rVV10": 25.0, "optB88-vdW": 25.0, "RPBE": 0.0}, {"member": "Rh(211)", "note": "With shared crowding, 0 K. The precursor's own deposition leaves 0 K of rev-vdW-DF2's window if its carbon can also become graphite with no barrier. At 400 °C rev-vdW-DF2 favours solid C after Rh(cod)Cp, by 1.06 eV an atom. The model keeps such atoms on top, for another dose to remove, so a real film may be less pure, or that solid. In the model all sites are alike, and each fragment and top has the best place that was found, so on this face every site can act as the step's edge, and the terraces have no paths of their own. As the precursor lands, a ligand already lets go of much of its hold on the metal, so its binding includes that, and its first barriers aren't those of the whole molecule. Whether a search finds such a form is partly chance, and can make similar precursors' binding differ by over 2 eV. The precursor's carbon has no sink in the model's main runs, so any that stays shuts the face, and limits the growth by assumption. A lack of deposition by the precursor alone, or a window's upper end, is therefore no sign that it's stable. In the other limit, if its carbon can also become graphite with no barrier, which may be too easy, the precursor alone first goes on depositing at 300 °C in rev-vdW-DF2. Only bare C atoms and chains become graphite, so any other fragments can jam the face, and delay that by over 100 K. At 325 to 350 °C in rev-vdW-DF2; 350 to 400 °C in r²SCAN+rVV10; 325 to 375 °C in optB88-vdW the cycles don't settle, but swing, and their mean is given. Such swings need the model's uniform layer, and may not be real.", "rev-vdW-DF2": 50.0, "r²SCAN+rVV10": 25.0, "optB88-vdW": 50.0, "RPBE": 0.0}], "agreement": {"margin": 25.0, "all methods but RPBE": {"on_each_member's_sign": {"agree": 0, "disagree": 0, "too_close_to_tell": 3}, "on_each_pair's_order": {"agree": 0, "disagree": 0, "too_close_to_tell": 3}}, "all methods": {"on_each_member's_sign": {"agree": 0, "disagree": 0, "too_close_to_tell": 3}, "on_each_pair's_order": {"agree": 0, "disagree": 0, "too_close_to_tell": 3}}, "r²SCAN+rVV10 against rev-vdW-DF2": {"on_each_member's_sign": {"agree": 0, "disagree": 0, "too_close_to_tell": 3}, "on_each_pair's_order": {"agree": 0, "disagree": 0, "too_close_to_tell": 3}, "mean_difference": -16.7, "mean_absolute_difference_as_percent_of_the_mean_size": 50.0, "mean_absolute_difference_in_changes_between_members_as_percent_of_their_mean_size": 50.0}, "optB88-vdW against rev-vdW-DF2": {"on_each_member's_sign": {"agree": 1, "disagree": 0, "too_close_to_tell": 2}, "on_each_pair's_order": {"agree": 1, "disagree": 0, "too_close_to_tell": 2}, "mean_difference": -8.33, "mean_absolute_difference_as_percent_of_the_mean_size": 25.0, "mean_absolute_difference_in_changes_between_members_as_percent_of_their_mean_size": 50.0}, "RPBE against rev-vdW-DF2": {"on_each_member's_sign": {"agree": 0, "disagree": 0, "too_close_to_tell": 3}, "on_each_pair's_order": {"agree": 0, "disagree": 0, "too_close_to_tell": 3}, "mean_difference": -33.3, "mean_absolute_difference_as_percent_of_the_mean_size": 100.0, "mean_absolute_difference_in_changes_between_members_as_percent_of_their_mean_size": 100.0}}}]}